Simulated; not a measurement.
{"property": "local vibrational modes of a defect", "host": "germanium", "formula": "Ge", "defect": "a vacancy of Ge paired with an interstitial H", "symbol": "v_Ge–H_i", "charge": "-2", "method": "Plane-wave PAW DFT in VASP 6.6.1, in the meta-GGA r²SCAN, was to relax the defect in a supercell, of 64 sites with a 2×2×2 k-mesh, and find its modes by finite displacements. The form and spin that it starts from were the lowest at this charge in HSE06, in a search of many sites, shapes and spins in our DFT code, on an earlier build, in which this charge is stable for some Fermi levels. That leaves out states whose carrier spreads into the host's bands. Such a search misses a lower form in about 4% of cases.", "no_result_in_r²SCAN_in_that_cell": "Its highest filled level and its lowest empty one nearly coincide. So it has no wavenumbers here, which doesn't show that the real defect lacks local modes.", "run_times": ["r²SCAN relaxation, force constants and local modes, in VASP, with no result: 1,964 s on 32 vCPUs (AMD EPYC)."]}